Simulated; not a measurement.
{"formula": "Ta3Mn3C", "space_group": "I4_1md", "property": "plasma frequency and Fermi velocity", "method": {"name": "r²SCAN", "program": "The DFT code and BoltzTraP2 26.3.1", "known_error": "In our tests on 28 metals, its plasma frequencies missed the measured ones by 13% in the median and were mostly too high, most of all in the magnets Fe and FeSn, at 1.7 and 2.6 times the measured."}, "notes": ["BoltzTraP2 interpolated the bands from 126 irreducible k-points. The sums over the Fermi surface are at 300 K, without spin–orbit coupling. The plasma frequency is Drude's, unscreened. All electrons are taken to have one mean free path λ, which isn't calculated. Correlations that make electrons heavier are left out.", "These are the figures of the magnetic order that is given, and can change much with that order.", "The remaining notes are on the crystal's structure and ground state.", "r²SCAN can give a metal moments that are too large, or that the real one lacks, and can choose the wrong order.", "r²SCAN's large moments on Mn made several metals' volumes over 5% too large in our tests."], "structure": {"cell": {"a": 8.214, "c": 11.606}, "sites": [["Ta", "4a", 0, 0, 0], ["Ta", "4a", 0, 0, 0.3807], ["Ta", "16c", 0.1865, 0.1884, 0.1801], ["Mn", "8b", 0, 0.1675, 0.5961], ["Mn", "8b", 0, 0.2388, 0.8114], ["Mn", "8b", 0, 0.3414, 0.0049], ["C", "8b", 0, 0.2466, 0.3063]], "relaxed_in": "r²SCAN", "starting_structure": "a guess, made by putting other elements into a known structure and scaling its cell"}, "values": {"plasma_frequency_eV": 1.36, "rms_fermi_velocity_1e5_m_per_s": 1.7, "resistivity_times_mean_free_path_1e-16_ohm_m2": 49.4, "lowest_plasma_frequency_eV": 1.1, "highest_plasma_frequency_eV": 1.48, "resistivity_times_mean_free_path_along_best_axis_1e-16_ohm_m2": 42.7, "resistivity_times_mean_free_path_along_worst_axis_1e-16_ohm_m2": 71.7, "spin_polarisation_of_current_percent": 2}, "ground_state": {"method": "r²SCAN", "program": "dft", "energy_above_hull_meV_per_atom": 20, "magnetic_order": "ferrimagnetic"}, "notes_on_the_results": {"notes": ["The plasma frequency is 1.48 eV in the ab plane and 1.10 along c, with a root mean square of 1.36.", "The resistivity times λ is 42.7 × 10⁻¹⁶ Ω m² in the ab plane and 71.7 along c, with a harmonic mean of 49.4.", "The mean plasma frequency is 0.98 eV for the majority spin and 0.95 eV for the minority spin, which add in squares. In these sums the two spins have 0.17 and 0.17 states per eV and atom, with root-mean-square velocities of 1.71 and 1.69 × 10⁵ m/s. With one relaxation time, the current's spin polarisation is 2%, in favour of the majority spin.", "The remaining notes are on the crystal's structure and ground state.", "The crystal's relaxation began in space group Fd-3m with 28 atoms in the primitive cell, and didn't keep that symmetry."]}, "run_times": {"this_property": ["r²SCAN single point with band energies, 7 runs (28 atoms, 6×6×6 k-mesh, spin-polarised): from 58 s (bands at 27 k-points) to 6.2 min (bands at 160 k-points) on 16 vCPUs (Intel Xeon), summing to 28 min.", "BoltzTraP2, band interpolation and Boltzmann transport, 3 runs (28 atoms, 23 bands): from 5 s (126 irreducible k-points) to 6 s (59 irreducible k-points) on 4 vCPUs (AMD EPYC), summing to 17 s.", "Together these used 7.6 vCPU-hours."]}}